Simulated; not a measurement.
{"formula": "Na2HfSi4O11", "space_group": "C2/c", "property": "orbital make-up of the electronic states", "method": {"name": "r²SCAN, with Löwdin's projections of the states", "program": "our DFT code", "known_error": "In our tests on 61 crystals, our DFT code and VASP agreed within 0.05 eV on a centre and 1 point on a share nine times in ten, but another choice of orbitals often changes a share by 10 to 60% of itself, and typically moves a centre by 0.1 eV, or by 0.3 for an early metal's d and 0.7 for a metal's p."}, "notes": ["Our DFT code projects the states on free atoms' orbitals, made orthogonal by Löwdin's method, and our own script averages over energy, so counts and shares are approximate.", "A shell's centre is the mean energy of the middle 80% of its filled states, over all its element's atoms, and its marks are the means around their 10% and 90% points. Its count includes its share of the bonds, so a formally empty shell has one too.", "What a shell has below the lowest energy that is counted, as in the 2s bands of N, O and F, is left out, so its count can be short.", "Energies are from the valence-band top, and states are counted down to −12 eV. A shell may have gaps between its marks, so its centre is a mean and needn't be a level. Weight in a distant band can pull a mark far out, and the centre too.", "The shares of the highest filled and the lowest empty state are means over any states that are degenerate with them. Those within 0.3 eV can differ, since a flatter band nearby can outweigh that state.", "These states are calculated without spin–orbit coupling, which would split Hf 5d.", "The remaining notes are on the crystal's structure and ground state.", "The gap in r²SCAN is typically 20 to 30% too narrow, by our tests."], "caution": "Some of these results are doubtful; see the notes after them.", "structure": {"cell": {"a": 11.028, "b": 10.086, "c": 8.575, "beta": 100.38}, "sites": [["Na", "4e", 0, 0.5761, 0.25], ["Na", "4e", 0, 0.8949, 0.25], ["Hf", "4c", 0.25, 0.25, 0], ["Si", "8f", 0.0497, 0.2826, 0.4275], ["Si", "8f", 0.236, 0.0705, 0.3592], ["O", "4e", 0, 0.3407, 0.25], ["O", "8f", 0.0566, 0.2677, 0.9687], ["O", "8f", 0.1152, 0.1401, 0.4142], ["O", "8f", 0.1427, 0.3984, 0.5058], ["O", "8f", 0.212, 0.0859, 0.8525], ["O", "8f", 0.2392, 0.3674, 0.8038]], "relaxed_in": "r²SCAN", "starting_structure": "a guess, made by putting other elements into another crystal's structure, and relaxing or resizing it with learned potentials"}, "values": {"filled_shells": {"Hf 5d": {"electrons_per_atom": 1.7, "centre_eV": -3.19, "lower_mark_eV": -5.1, "upper_mark_eV": -1.4}, "Si 3p": {"electrons_per_atom": 0.9, "centre_eV": -4.56, "lower_mark_eV": -7.1, "upper_mark_eV": -1.9}, "O 2p": {"electrons_per_atom": 5.2, "centre_eV": -2.64, "lower_mark_eV": -6.2, "upper_mark_eV": -0.6}}, "shares_within_0.3_eV_of_the_valence_band_top_percent": {"O 2p": 96, "Si 3p": 1, "Hf 5d": 1, "the rest": 2}, "shares_within_0.3_eV_of_the_conduction_band_bottom_percent": {"Hf 5d": 5, "O 2p": 2, "Si 3p": 2, "the rest": 91}, "shares_of_the_highest_filled_state_percent": {"O 2p": 96, "Si 3p": 1, "Hf 5d": 1, "the rest": 2}, "shares_of_the_lowest_empty_state_percent": {"Hf 5d": 4, "Si 3p": 1, "O 2p": 1, "the rest": 95}}, "ground_state": {"method": "r²SCAN", "program": "our DFT code", "energy_above_hull_meV_per_atom": 0, "magnetic_order": "none"}, "notes_on_the_results": {"notes": ["The rest of the states lies in shells that aren't named, such as most elements' outer s, or in no orbital, as between the atoms. At the conduction-band bottom it is so large that the named shells are a poor description. Most metals' empty p shells aren't projected on, so their neighbours' counts and shares take in part of that weight."]}, "run_times": {"this_property": ["Our DFT code, r²SCAN single point with density of states (36 atoms, 48 k-points, 448-point k-mesh for the density of states): 82 s on 16 vCPUs (Intel Xeon)."]}}